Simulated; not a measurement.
{"formula": "LaPd4Cu", "space_group": "P-6m2", "property": "Bader charges", "method": {"name": "r²SCAN, with Bader's analysis of the density", "program": "our DFT code", "known_error": "In our tests on over 100 crystals, our DFT code's and VASP's mean charges of an element differed by 0.01 e in the median, and by about 0.3 e at most, in perchlorates, where our DFT code's match a calculation with all the electrons."}, "notes": ["A Bader charge is not an oxidation state: in a salt it's usually smaller, and in an alloy it also counts how the atoms share the space.", "Our own script averages the atoms' charges, and gives any maximum of the density on a bond between two like atoms of a non-metal or metalloid to those atoms.", "Electrons between the atoms, as in an electride, count as an atom's unless the density has a maximum there."], "structure": {"cell": {"a": 5.363, "c": 4.317}, "sites": [["La", "1a", 0, 0, 0], ["Pd", "1c", "1/3", "2/3", 0], ["Pd", "3k", 0.5022, 0.4978, 0.5], ["Cu", "1e", "2/3", "1/3", 0]], "relaxed_in": "r²SCAN", "starting_structure": "a guess, made by putting other elements into another crystal's structure, and relaxing or resizing it with learned potentials"}, "values": {"mean_charges_e": {"La": 1.69, "Pd": -0.42, "Cu": 0.0}, "mean_basin_volumes_Å3": {"La": 21.2, "Pd": 18.2, "Cu": 13.4}}, "ground_state": {"method": "r²SCAN", "program": "our DFT code", "energy_above_hull_meV_per_atom": 41, "magnetic_order": "none"}, "notes_on_the_results": {"notes": ["The remaining notes are on the crystal's structure and ground state.", "The crystal lies 41 meV per atom above another structure of this formula, one built by analogy with a form of NdNi₄Cu, in space group Cmmm."]}, "run_times": {"this_property": ["Our DFT code, r²SCAN single point with Bader charges (6 atoms, 972 k-points): 48 s on 4 vCPUs (Intel Xeon)."]}}